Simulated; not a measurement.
{"series": "The cleavage of bcc crystals on (1 0 0), with P on their sites, 1 in 4 cells", "what_changes": "the crystal", "about": "These values are gathered from the members' own records, and the series may have further members that aren't given here. A pair of members is compared in the methods that have both. The methods disagree on it if two put it in opposite orders, each by more than any stated margin, and it's otherwise too close to tell if one is within that margin. Signs are counted likewise. A percentage is null where the mean size is within the margin. Agreement between methods doesn't show that they're right.", "quantities": [{"quantity": "the change in the relaxed work of separation, in eV for each guest", "methods_and_checks": [{"for": ["Fe"], "about": "The work of separation is the energy to part the crystal at a cut, per unit area, and so is the sum of the two new faces' energies. The rigid one moves the two sides apart with no atom relaxed, and the traction is its slope with the opening. The relaxed work's change for each guest is the guest's energy on the new face less that in the crystal, which is the segregation energy in Rice and Wang's theory of embrittlement. A negative one weakens the crystal. The number of guests is fixed, as in a fast fracture, and every cell is neutral. PBEsol relaxed a member in VASP 6.6.1 (a patched build), and any other functional is a single point on its structures, strained to its own lattice but for HSE06 and r²SCAN+rVV10. On the cases calculated so far, the main method missed its check against published measurements, most of them taken from abstracts or at second hand: against solutes' measured enthalpies of segregation to elements' surfaces, the sign was right in 63 of 69. The size was off by 85% (0.33 eV) at the median of 30, and typically 1.7 times the measured one, and the order was right in 87% of the pairs whose measurements differ by over 30%."}, {"for": ["Mo"], "about": "The work of separation is the energy to part the crystal at a cut, per unit area, and so is the sum of the two new faces' energies. The rigid one moves the two sides apart with no atom relaxed, and the traction is its slope with the opening. The relaxed work's change for each guest is the guest's energy on the new face less that in the crystal, which is the segregation energy in Rice and Wang's theory of embrittlement. A negative one weakens the crystal. The number of guests is fixed, as in a fast fracture, and every cell is neutral. r²SCAN relaxed a member in VASP 6.6.1 (a patched build), and any other functional is a single point on its structures, strained to its own lattice but for HSE06 and r²SCAN+rVV10. On the cases calculated so far, the main method missed its check against published measurements, most of them taken from abstracts or at second hand: against solutes' measured enthalpies of segregation to elements' surfaces, the sign was right in 63 of 69. The size was off by 85% (0.33 eV) at the median of 30, and typically 1.7 times the measured one, and the order was right in 87% of the pairs whose measurements differ by over 30%."}], "members": [{"member": "Fe", "note": "r²SCAN+rVV10 gave no result for the clean crystal. Its run crashed, or ran out of time or memory.", "PBEsol": -1.13, "r2SCAN": -0.87, "RPBE": -1.05}, {"member": "Mo", "note": "From either of two starts, a single point for PBEsol's value kept under half the moments of the state that it repeats, so it may be another magnetic state's. From either of two starts, a single point for RPBE's value kept under half the moments of the state that it repeats, so it may be another magnetic state's. r²SCAN gave the host's atoms at the faces moments of up to 0.74 μB, though the crystal isn't a magnet. It tends to overstate metals' magnetism.", "r2SCAN": -2.24, "PBEsol": -1.99, "RPBE": -2.05, "r2SCAN+rVV10": -2.26}], "agreement": {"margin": 0.03, "all methods": {"on_each_member's_sign": {"agree": 2, "disagree": 0}, "on_each_pair's_order": {"agree": 1, "disagree": 0}}, "r2SCAN against PBEsol": {"on_each_member's_sign": {"agree": 2, "disagree": 0}, "on_each_pair's_order": {"agree": 1, "disagree": 0}, "mean_difference": 0.005, "mean_absolute_difference_as_percent_of_the_mean_size": 16.3, "mean_absolute_difference_in_changes_between_members_as_percent_of_their_mean_size": 59.3}, "RPBE against PBEsol": {"on_each_member's_sign": {"agree": 2, "disagree": 0}, "on_each_pair's_order": {"agree": 1, "disagree": 0}, "mean_difference": 0.01, "mean_absolute_difference_as_percent_of_the_mean_size": 4.5, "mean_absolute_difference_in_changes_between_members_as_percent_of_their_mean_size": 16.3}}}, {"quantity": "the change in the peak of the rigid traction, in per cent", "methods_and_checks": [{"for": ["Fe"], "about": "The work of separation is the energy to part the crystal at a cut, per unit area, and so is the sum of the two new faces' energies. The rigid one moves the two sides apart with no atom relaxed, and the traction is its slope with the opening. The relaxed work's change for each guest is the guest's energy on the new face less that in the crystal, which is the segregation energy in Rice and Wang's theory of embrittlement. A negative one weakens the crystal. The number of guests is fixed, as in a fast fracture, and every cell is neutral. PBEsol relaxed a member in VASP 6.6.1 (a patched build), and any other functional is a single point on its structures, strained to its own lattice but for HSE06 and r²SCAN+rVV10. On the cases calculated so far, the main method missed its check against published measurements, most of them taken from abstracts or at second hand: against solutes' measured enthalpies of segregation to elements' surfaces, the sign was right in 63 of 69. The size was off by 85% (0.33 eV) at the median of 30, and typically 1.7 times the measured one, and the order was right in 87% of the pairs whose measurements differ by over 30%."}, {"for": ["Mo"], "about": "The work of separation is the energy to part the crystal at a cut, per unit area, and so is the sum of the two new faces' energies. The rigid one moves the two sides apart with no atom relaxed, and the traction is its slope with the opening. The relaxed work's change for each guest is the guest's energy on the new face less that in the crystal, which is the segregation energy in Rice and Wang's theory of embrittlement. A negative one weakens the crystal. The number of guests is fixed, as in a fast fracture, and every cell is neutral. r²SCAN relaxed a member in VASP 6.6.1 (a patched build), and any other functional is a single point on its structures, strained to its own lattice but for HSE06 and r²SCAN+rVV10. On the cases calculated so far, the main method missed its check against published measurements, most of them taken from abstracts or at second hand: against solutes' measured enthalpies of segregation to elements' surfaces, the sign was right in 63 of 69. The size was off by 85% (0.33 eV) at the median of 30, and typically 1.7 times the measured one, and the order was right in 87% of the pairs whose measurements differ by over 30%."}], "members": [{"member": "Fe", "note": "r²SCAN+rVV10 gave no result for the clean crystal. Its run crashed, or ran out of time or memory.", "PBEsol": -8.2, "r2SCAN": -9.2, "RPBE": -8.8}, {"member": "Mo", "note": "From either of two starts, a single point for PBEsol's value kept under half the moments of the state that it repeats, so it may be another magnetic state's. From either of two starts, a single point for RPBE's value kept under half the moments of the state that it repeats, so it may be another magnetic state's. r²SCAN gave the host's atoms at the faces moments of up to 0.74 μB, though the crystal isn't a magnet. It tends to overstate metals' magnetism.", "r2SCAN": -9.1, "PBEsol": -6.0, "RPBE": -7.8, "r2SCAN+rVV10": -8.9}], "agreement": {"margin": 1.0, "all methods": {"on_each_member's_sign": {"agree": 2, "disagree": 0}, "on_each_pair's_order": {"agree": 0, "disagree": 0, "too_close_to_tell": 1}}, "r2SCAN against PBEsol": {"on_each_member's_sign": {"agree": 2, "disagree": 0}, "on_each_pair's_order": {"agree": 0, "disagree": 0, "too_close_to_tell": 1}, "mean_difference": -2.05, "mean_absolute_difference_as_percent_of_the_mean_size": 28.9, "mean_absolute_difference_in_changes_between_members_as_percent_of_their_mean_size": 95.5}, "RPBE against PBEsol": {"on_each_member's_sign": {"agree": 2, "disagree": 0}, "on_each_pair's_order": {"agree": 0, "disagree": 0, "too_close_to_tell": 1}, "mean_difference": -1.2, "mean_absolute_difference_as_percent_of_the_mean_size": 16.9, "mean_absolute_difference_in_changes_between_members_as_percent_of_their_mean_size": 54.5}}}]}